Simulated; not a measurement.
{"material": "Fm-3m Li₂Se(111) on R-3m CaCN₂(01-12)", "family": "junctions of semiconductors and insulators", "design": {"substrate": "CaCN2", "film": "Li2Se", "fit": 1}, "method": "One abrupt interface between two stoichiometric slabs in vacuum, at 0 K, with the film strained to the substrate. Indices are on the axes of each space group's standard setting. Each crystal was relaxed beforehand in r²SCAN+rVV10 in VASP. The learned potential PET-MAD ranked its faces and endings, and with D3 chose the arrangement, and but for magnetic metals and some other magnets set the film's thinning and inner displacements and each slab's far face, which DFT holds as they are. r²SCAN+rVV10 in our DFT code (PAW, 480 eV, dipole correction) relaxed up to 6 Å on each side of the interface, and the same atoms of each slab alone, for up to three pairs of endings. The values are those of the pair with the highest work of separation less the cost of its two cuts, which is the potential's less what the bare slabs gain in DFT. Band edges are those of the unstrained bulk crystals in HSE06, plus any spin–orbit shift from r²SCAN in VASP, lined up by the atoms' potentials in each slab's middle, and followed to the interface along any field there.", "check_against_measurements": {"summary": "The valence offsets were compared with published measurements on 103 pairs, whatever face was measured, and the conduction offsets on 40, many of them derived from measured gaps. They were 0.91 and 0.93 eV off (root mean square). Half of the valence offsets were within 0.38 eV, but 19 missed by over 1 eV, and the worst by 3.9 eV. Sorted afterwards, those with a face that is said to be made neutral by a partly filled plane, or with a warning of a field, did no better than predicting no change, and those with a gap of over 6 eV were about 1.2 eV off. The work and the dipole are unchecked. About a fifth of the library was added after this comparison: most of its magnets, ordered alloys and semimetals, every crystal of over 24 atoms, and those with Pr, Nd or a noble gas.", "properties": {"valence offset": {"bar": "missed, with a mean error in a change of 0.92 eV, against a bar of 0.35 and 1.76 for predicting no change", "least_change_taken_as_resolved": "0.95 eV"}, "conduction offset": {"bar": "missed, with a mean error in a change of 0.70 eV, against a bar of 0.35 and 1.42 for predicting no change", "least_change_taken_as_resolved": "0.95 eV"}}}, "known_limit": "Our DFT code often warns that a k-mesh, which is shifted off Γ, lacks the crystal's symmetry. For 107 bulk crystals with that warning, the HSE06 gaps were within 0.1 eV of VASP's. Its effect on the slabs is untested.", "warnings": ["Nothing tests how far the two crystals would react in time, or whether this interface could be grown. Other faces, endings or oxygen contents can give very different values."], "substrate": {"formula": "CaCN2", "space_group": "R-3m", "lattice_lengths_A": [3.667, 3.667, 14.834], "face": "(01-12)", "cells_in_the_ending": 1, "outer_planes_before_relaxing": "N, CaC at 0.5 Å, N at 1.0 Å, N at 2.9 Å", "on_the_relaxed_bare_face": "each element's outermost atom lies at a depth of 0.0 Å for N, 0.4 Å for C and 0.4 Å for Ca", "hse06_gap_eV": 4.85, "r2scan_rvv10_gap_without_spin_orbit_coupling_eV": 3.92, "spin_orbit_coupling_included": false, "bare_ionisation_energy_eV": 5.4, "bare_electron_affinity_eV": 0.55}, "film": {"formula": "Li2Se", "space_group": "Fm-3m", "lattice_lengths_A": [5.954, 5.954, 5.954], "face": "(111)", "cells_in_the_ending": 1, "outer_planes_before_relaxing": "Li, Se at 0.9 Å, Li at 1.7 Å", "on_the_relaxed_bare_face": "each element's outermost atom lies at a depth of 0.0 Å for Li and 0.6 Å for Se", "note": "The lattice lengths are the unstrained crystal's, and the bare levels the strained film's.", "hse06_gap_eV": 3.68, "r2scan_rvv10_gap_without_spin_orbit_coupling_eV": 3.4, "spin_orbit_coupling_included": true, "bare_ionisation_energy_eV": 4.99, "bare_electron_affinity_eV": 1.31}, "fit": "5 cells of Li₂Se(111) on 4 of CaCN₂(01-12), with [1-21] along [2-1-10], in 78.9 Å² and 202 atoms; the film is strained by +2.2% and +0.6% in the plane and −0.4% along its normal", "values": {"valence_offset_eV": 0.55, "conduction_offset_eV": -0.63, "work_of_separation_J_per_m2": 0.62, "shortest_distance_across_A": 2.01, "interface_dipole_eV": 0.14, "alignment": "straddling (type I), with the lower conduction edge in Li₂Se and the higher valence edge in Li₂Se"}, "standard_errors": {}, "definitions": {"valence_offset_eV": "The film's valence edge less the substrate's.", "conduction_offset_eV": "The film's conduction edge less the substrate's.", "work_of_separation_J_per_m2": "The energy to part the interface into two relaxed slabs, with the film still strained.", "shortest_distance_across_A": "The shortest distance between an atom of the substrate and one of the film.", "interface_dipole_eV": "How far joining raises the film's levels against the substrate's, from where a common vacuum level puts them."}, "search": ["the learned potential PET-MAD, with D3's dispersion, relaxed 32 placings, and has a work of separation of 0.71 J/m² for this one", "CaCN₂ ends, before relaxing and in one cell of its face, in N, CaC at 0.5 Å, N at 1.0 Å, N at 2.9 Å", "Li₂Se ends, before relaxing and in one cell of its face, in Li, Se at 0.9 Å, Li at 1.7 Å"], "other_endings": [], "bonding": "shortest distance across 2.01 Å (Li–N, the film's atom first); contacts within 1.17 times their covalent radii and 0.7 Å of both atoms' shortest: Li–N 3.8 per nm² at 2.01–2.19 Å, Li–C 1.3 per nm² at 2.33 Å, Se–Ca 3.8 per nm² at 3.10–3.27 Å, Li–Ca 1.3 per nm² at 3.19 Å", "structure": {"cell_A": [[-7.334, 0.0, 0.0], [-3.667, -10.758, 0.0], [0.0, 0.0, 51.84]], "symbols": "N Ca C N N Ca C N N Ca C N N Ca C N N Ca C N N Ca C N N Ca C N N Ca C N N Ca C N N Ca C N N Ca C N N Ca C N N Ca C N N Ca C N N Ca C N N Ca C N N Ca C N N Ca C N N Ca C N N Ca C N N Ca C N N Ca C N N Ca C N N Ca C N N Ca C N N Ca C N N Ca C N N Ca C N Li Se Li Li Se Li Li Se Li Li Se Li Li Se Li Li Se Li Li Se Li Li Se Li Li Se Li Li Se Li Li Se Li Li Se Li Li Se Li Li Se Li Li Se Li Li Se Li Li Se Li Li Se Li Li Se Li Li Se Li Li Se Li Li Se Li Li Se Li Li Se Li Li Se Li Li Se Li Li Se Li Li Se Li Li Se Li Li Se Li", "substrate_atoms": 112, "positions_from_the_learned_potential_A": [[-5.5, -3.7, 6.51], [-7.33, -2.23, 6.95], [-5.5, -4.86, 6.87], [-5.5, -0.65, 7.26], [-7.33, -2.41, 9.35], [-5.5, -0.86, 9.77], [-7.33, -3.55, 9.81], [-3.67, -4.68, 10.27], [-5.5, -1.18, 12.23], [-7.33, -5.0, 12.71], [-5.5, -2.31, 12.71], [-5.5, -3.44, 13.2], [-7.33, -5.31, 15.15], [-5.5, -3.75, 15.63], [-7.33, -1.06, 15.63], [-3.67, -2.19, 16.12], [-5.5, -4.06, 18.07], [-7.33, -2.5, 18.55], [-5.5, -5.19, 18.55], [-5.5, -0.94, 19.04], [-7.35, -2.81, 21.01], [-5.51, -1.25, 21.48], [-7.37, -3.92, 21.5], [-3.62, -5.08, 22.02], [-5.51, -1.51, 23.95], [-7.32, -5.19, 24.42], [-5.47, -2.65, 24.4], [-5.43, -3.79, 24.83], [-1.83, -3.7, 6.51], [-3.66, -2.23, 6.95], [-1.83, -4.86, 6.87], [-1.83, -0.65, 7.26], [-3.67, -2.41, 9.35], [-1.83, -0.86, 9.77], [-3.67, -3.55, 9.81], [-7.33, -4.68, 10.27], [-1.83, -1.18, 12.23], [-3.67, -5.0, 12.71], [-1.83, -2.31, 12.71], [-1.83, -3.44, 13.2], [-3.67, -5.31, 15.15], [-1.83, -3.75, 15.63], [-3.67, -1.06, 15.63], [-7.33, -2.19, 16.12], [-1.83, -4.06, 18.07], [-3.67, -2.5, 18.55], [-1.83, -5.19, 18.55], [-1.83, -0.94, 19.04], [-3.66, -2.83, 21.03], [-1.83, -1.21, 21.43], [-3.63, -3.95, 21.53], [-7.38, -5.05, 22.0], [-1.84, -1.44, 23.86], [-3.67, -5.37, 24.46], [-1.89, -2.61, 24.24], [-1.92, -3.74, 24.69], [-5.5, -9.08, 6.51], [-7.33, -7.61, 6.95], [-5.5, -10.24, 6.87], [-5.5, -6.03, 7.26], [-7.33, -7.79, 9.35], [-5.5, -6.23, 9.77], [-7.33, -8.93, 9.81], [-3.67, -10.06, 10.27], [-5.5, -6.56, 12.23], [-7.33, -10.38, 12.71], [-5.5, -7.69, 12.71], [-5.5, -8.82, 13.2], [-7.33, -10.69, 15.15], [-5.5, -9.13, 15.63], [-7.33, -6.44, 15.63], [-3.67, -7.57, 16.12], [-5.5, -9.44, 18.07], [-7.33, -7.88, 18.55], [-5.5, -10.57, 18.55], [-5.5, -6.32, 19.04], [-7.34, -8.15, 21.03], [-5.5, -6.57, 21.47], [-7.35, -9.29, 21.48], [-3.66, -10.43, 21.95], [-5.55, -6.8, 23.9], [-7.31, -10.71, 24.31], [-5.55, -7.96, 24.29], [-5.53, -9.12, 24.71], [-9.17, -9.08, 6.51], [-3.66, -7.61, 6.95], [-9.16, -10.24, 6.87], [-9.16, -6.03, 7.26], [-3.67, -7.79, 9.35], [-9.17, -6.23, 9.77], [-3.67, -8.93, 9.81], [-7.33, -10.06, 10.27], [-9.17, -6.56, 12.23], [-3.67, -10.38, 12.71], [-9.17, -7.69, 12.71], [-9.17, -8.82, 13.2], [-3.67, -10.69, 15.15], [-9.17, -9.13, 15.63], [-3.67, -6.44, 15.63], [-7.33, -7.57, 16.12], [-9.17, -9.44, 18.07], [-3.67, -7.88, 18.55], [-9.17, -10.57, 18.55], [-9.17, -6.32, 19.04], [-3.66, -8.15, 21.04], [-9.16, -6.61, 21.45], [-3.66, -9.29, 21.5], [-7.35, -10.43, 21.93], [-9.06, -6.88, 24.58], [-3.71, -10.69, 24.38], [-9.11, -8.1, 24.73], [-9.16, -9.31, 24.89], [-7.68, -4.2, 45.33], [-8.89, -6.36, 44.69], [-2.78, -4.2, 43.81], [-8.9, -6.36, 42.12], [-2.79, -4.2, 41.26], [-7.67, -4.2, 40.42], [-2.78, -4.2, 38.7], [-7.67, -4.2, 37.85], [-8.89, -6.35, 37.0], [-7.67, -4.2, 35.28], [-8.89, -6.35, 34.43], [-2.78, -4.2, 33.58], [-8.9, -6.35, 31.86], [-2.78, -4.2, 31.02], [-7.66, -4.22, 30.17], [-2.81, -4.21, 28.46], [-7.66, -4.34, 27.64], [-8.92, -6.53, 26.8], [-4.01, -6.35, 45.33], [-5.23, -8.51, 44.69], [-6.45, -6.35, 43.81], [-5.24, -8.51, 42.12], [-6.45, -6.35, 41.26], [-4.0, -6.35, 40.42], [-6.45, -6.35, 38.7], [-4.0, -6.35, 37.85], [-5.23, -8.5, 37.0], [-4.01, -6.35, 35.28], [-5.23, -8.5, 34.43], [-6.45, -6.35, 33.58], [-5.23, -8.5, 31.86], [-6.43, -6.34, 31.06], [-4.0, -6.33, 30.14], [-6.43, -6.39, 28.47], [-4.02, -6.3, 27.51], [-5.35, -8.62, 26.67], [-4.01, -10.66, 45.33], [-1.56, -2.05, 44.69], [-6.45, -10.65, 43.81], [-1.57, -2.05, 42.12], [-6.45, -10.66, 41.26], [-4.0, -10.65, 40.42], [-6.45, -10.65, 38.7], [-4.0, -10.65, 37.85], [-1.56, -2.05, 37.0], [-4.01, -10.65, 35.28], [-1.56, -2.05, 34.43], [-6.45, -10.65, 33.58], [-1.56, -2.05, 31.86], [-6.43, -10.67, 31.05], [-4.0, -10.67, 30.12], [-6.45, -10.67, 28.45], [-4.03, -10.7, 27.53], [-1.77, -2.62, 26.51], [-7.68, -8.51, 45.33], [-8.89, -10.66, 44.69], [-10.11, -8.5, 43.81], [-8.9, -10.66, 42.12], [-10.12, -8.5, 41.26], [-7.67, -8.5, 40.42], [-10.12, -8.5, 38.7], [-7.67, -8.5, 37.85], [-8.89, -10.65, 37.0], [-7.67, -8.5, 35.28], [-8.89, -10.65, 34.43], [-10.11, -8.5, 33.58], [-8.9, -10.65, 31.86], [-10.14, -8.5, 31.03], [-7.66, -8.5, 30.26], [-10.17, -8.47, 28.48], [-7.64, -8.48, 27.81], [-9.01, -10.27, 26.82], [-4.01, -2.05, 45.33], [-5.23, -4.2, 44.69], [-6.45, -2.05, 43.81], [-5.24, -4.2, 42.12], [-6.45, -2.05, 41.26], [-4.0, -2.05, 40.42], [-6.45, -2.05, 38.7], [-4.0, -2.05, 37.85], [-5.23, -4.2, 37.0], [-4.01, -2.05, 35.28], [-5.23, -4.2, 34.43], [-6.45, -2.05, 33.58], [-5.23, -4.2, 31.86], [-6.45, -2.05, 31.01], [-4.0, -2.02, 30.12], [-6.49, -2.02, 28.37], [-4.0, -1.93, 27.57], [-5.28, -3.98, 26.8]], "relaxed_positions_A": [[-5.5, -3.7, 6.51], [-7.33, -2.23, 6.95], [-5.5, -4.86, 6.87], [-5.5, -0.65, 7.26], [-7.33, -2.41, 9.35], [-5.5, -0.86, 9.77], [-7.33, -3.55, 9.81], [-3.67, -4.68, 10.27], [-5.5, -1.18, 12.23], [-7.33, -5.0, 12.71], [-5.5, -2.31, 12.71], [-5.5, -3.44, 13.2], [-7.33, -5.31, 15.15], [-5.5, -3.75, 15.63], [-7.33, -1.06, 15.63], [-3.67, -2.19, 16.12], [-5.5, -4.06, 18.07], [-7.33, -2.5, 18.55], [-5.5, -5.19, 18.55], [-5.5, -0.94, 19.04], [-7.34, -2.79, 20.98], [-5.5, -1.25, 21.46], [-7.36, -3.93, 21.44], [-3.65, -5.1, 21.91], [-5.52, -1.47, 23.88], [-7.33, -5.19, 24.34], [-5.47, -2.63, 24.26], [-5.43, -3.79, 24.66], [-1.83, -3.7, 6.51], [-3.66, -2.23, 6.95], [-1.83, -4.86, 6.87], [-1.83, -0.65, 7.26], [-3.67, -2.41, 9.35], [-1.83, -0.86, 9.77], [-3.67, -3.55, 9.81], [-7.33, -4.68, 10.27], [-1.83, -1.18, 12.23], [-3.67, -5.0, 12.71], [-1.83, -2.31, 12.71], [-1.83, -3.44, 13.2], [-3.67, -5.31, 15.15], [-1.83, -3.75, 15.63], [-3.67, -1.06, 15.63], [-7.33, -2.19, 16.12], [-1.83, -4.06, 18.07], [-3.67, -2.5, 18.55], [-1.83, -5.19, 18.55], [-1.83, -0.94, 19.04], [-3.66, -2.82, 21.0], [-1.83, -1.24, 21.44], [-3.65, -3.96, 21.46], [-7.37, -5.07, 21.91], [-1.81, -1.43, 23.9], [-3.69, -5.39, 24.36], [-1.88, -2.64, 24.15], [-1.94, -3.81, 24.48], [-5.5, -9.08, 6.51], [-7.33, -7.61, 6.95], [-5.5, -10.24, 6.87], [-5.5, -6.03, 7.26], [-7.33, -7.79, 9.35], [-5.5, -6.23, 9.77], [-7.33, -8.93, 9.81], [-3.67, -10.06, 10.27], [-5.5, -6.56, 12.23], [-7.33, -10.38, 12.71], [-5.5, -7.69, 12.71], [-5.5, -8.82, 13.2], [-7.33, -10.69, 15.15], [-5.5, -9.13, 15.63], [-7.33, -6.44, 15.63], [-3.67, -7.57, 16.12], [-5.5, -9.44, 18.07], [-7.33, -7.88, 18.55], [-5.5, -10.57, 18.55], [-5.5, -6.32, 19.04], [-7.34, -8.18, 20.99], [-5.51, -6.59, 21.43], [-7.34, -9.32, 21.45], [-3.67, -10.45, 21.88], [-5.59, -6.8, 23.83], [-7.3, -10.72, 24.31], [-5.56, -7.97, 24.19], [-5.52, -9.12, 24.59], [-9.17, -9.08, 6.51], [-3.66, -7.61, 6.95], [-9.16, -10.24, 6.87], [-9.16, -6.03, 7.26], [-3.67, -7.79, 9.35], [-9.17, -6.23, 9.77], [-3.67, -8.93, 9.81], [-7.33, -10.06, 10.27], [-9.17, -6.56, 12.23], [-3.67, -10.38, 12.71], [-9.17, -7.69, 12.71], [-9.17, -8.82, 13.2], [-3.67, -10.69, 15.15], [-9.17, -9.13, 15.63], [-3.67, -6.44, 15.63], [-7.33, -7.57, 16.12], [-9.17, -9.44, 18.07], [-3.67, -7.88, 18.55], [-9.17, -10.57, 18.55], [-9.17, -6.32, 19.04], [-3.67, -8.16, 21.0], [-9.16, -6.65, 21.51], [-3.67, -9.31, 21.44], [-7.34, -10.46, 21.9], [-9.09, -6.89, 24.18], [-3.7, -10.65, 24.32], [-9.12, -8.1, 24.46], [-9.15, -9.28, 24.76], [-7.68, -4.13, 45.21], [-8.9, -6.28, 44.57], [-2.79, -4.13, 43.69], [-8.91, -6.28, 41.99], [-2.8, -4.13, 41.14], [-7.68, -4.13, 40.3], [-2.79, -4.13, 38.58], [-7.68, -4.13, 37.73], [-8.9, -6.28, 36.88], [-7.68, -4.13, 35.16], [-8.9, -6.28, 34.31], [-2.79, -4.13, 33.46], [-8.9, -6.28, 31.74], [-2.79, -4.12, 30.85], [-7.67, -4.15, 30.02], [-2.81, -4.11, 28.28], [-7.67, -4.25, 27.45], [-8.92, -6.45, 26.81], [-4.02, -6.28, 45.21], [-5.23, -8.44, 44.57], [-6.45, -6.28, 43.69], [-5.24, -8.43, 41.99], [-6.46, -6.28, 41.14], [-4.01, -6.28, 40.3], [-6.46, -6.28, 38.58], [-4.01, -6.28, 37.73], [-5.23, -8.43, 36.88], [-4.01, -6.28, 35.16], [-5.23, -8.43, 34.31], [-6.46, -6.28, 33.46], [-5.24, -8.43, 31.74], [-6.43, -6.27, 30.91], [-4.0, -6.25, 30.02], [-6.42, -6.3, 28.34], [-4.03, -6.25, 27.33], [-5.32, -8.56, 26.56], [-4.02, -10.59, 45.21], [-1.57, -1.98, 44.57], [-6.45, -10.58, 43.69], [-1.58, -1.98, 41.99], [-6.46, -10.58, 41.14], [-4.01, -10.58, 40.3], [-6.46, -10.58, 38.58], [-4.01, -10.58, 37.73], [-1.57, -1.98, 36.88], [-4.01, -10.58, 35.16], [-1.57, -1.98, 34.31], [-6.46, -10.58, 33.46], [-1.57, -1.98, 31.74], [-6.45, -10.59, 30.91], [-4.01, -10.61, 30.02], [-6.46, -10.58, 28.34], [-4.05, -10.67, 27.4], [-1.66, -2.3, 26.44], [-7.68, -8.43, 45.21], [-8.9, -10.59, 44.57], [-10.12, -8.43, 43.69], [-8.91, -10.59, 41.99], [-10.13, -8.43, 41.14], [-7.68, -8.43, 40.3], [-10.13, -8.43, 38.58], [-7.68, -8.43, 37.73], [-8.9, -10.58, 36.88], [-7.68, -8.43, 35.16], [-8.9, -10.58, 34.31], [-10.12, -8.43, 33.46], [-8.9, -10.58, 31.74], [-10.14, -8.43, 30.89], [-7.66, -8.42, 30.11], [-10.19, -8.42, 28.36], [-7.63, -8.39, 27.64], [-9.01, -10.23, 26.73], [-4.02, -1.98, 45.21], [-5.23, -4.13, 44.57], [-6.45, -1.97, 43.69], [-5.24, -4.13, 41.99], [-6.46, -1.98, 41.14], [-4.01, -1.98, 40.3], [-6.46, -1.98, 38.58], [-4.01, -1.98, 37.73], [-5.23, -4.13, 36.88], [-4.01, -1.98, 35.16], [-5.23, -4.13, 34.31], [-6.46, -1.98, 33.46], [-5.24, -4.13, 31.74], [-6.45, -1.98, 30.86], [-4.01, -1.94, 29.98], [-6.48, -1.96, 28.27], [-4.02, -1.82, 27.35], [-5.28, -3.92, 26.65]], "largest_force_eV_per_A": 0.217}, "run_times": ["structure search with the learned potential PET-MAD and D3 (202 atoms): 467 s on 16 vCPUs (AMD EPYC).", "r²SCAN+rVV10 potentials and edges of a bulk crystal in our DFT code, 2 runs (3 to 4 atoms): 5 to 9 s each on 16 vCPUs (AMD EPYC).", "HSE06 band edges of a bulk crystal in our DFT code, 2 runs (3 to 4 atoms): 5 to 8 s each on 16 vCPUs (AMD EPYC, Intel Xeon).", "r²SCAN+rVV10 relaxation of a slab in our DFT code, 3 runs (90 to 202 atoms): 55 to 1,927 s each on 16 vCPUs (Intel Xeon).", "r²SCAN+rVV10 single point of a slab in our DFT code, 3 runs (90 to 202 atoms): 44 to 437 s each on 16 vCPUs (AMD EPYC, Intel Xeon)."]}